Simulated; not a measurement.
{"formula": "Zr6ZnAl", "space_group": "P4/mmm", "property": "plasma frequency and Fermi velocity", "method": {"name": "r²SCAN", "program": "The DFT code and BoltzTraP2 26.3.1", "known_error": "In our tests on 28 metals, its plasma frequencies missed the measured ones by 13% in the median and were mostly too high, most of all in the magnets Fe and FeSn, at 1.7 and 2.6 times the measured."}, "notes": ["BoltzTraP2 interpolated the bands from 792 irreducible k-points. The sums over the Fermi surface are at 300 K, without spin–orbit coupling. The plasma frequency is Drude's, unscreened. All electrons are taken to have one mean free path λ, which isn't calculated. Correlations that make electrons heavier are left out."], "values": {"plasma_frequency_eV": 3.39, "rms_fermi_velocity_1e5_m_per_s": 3.13, "resistivity_times_mean_free_path_1e-16_ohm_m2": 14.5, "lowest_plasma_frequency_eV": 3.34, "highest_plasma_frequency_eV": 3.48, "resistivity_times_mean_free_path_along_best_axis_1e-16_ohm_m2": 13.9, "resistivity_times_mean_free_path_along_worst_axis_1e-16_ohm_m2": 14.8}, "structure": {"cell": {"a": 4.363, "c": 8.713}, "sites": [["Zr", "1a", 0, 0, 0], ["Zr", "1b", 0, 0, 0.5], ["Zr", "4i", 0, 0.5, 0.2493], ["Zn", "1c", 0.5, 0.5, 0], ["Al", "1d", 0.5, 0.5, 0.5]], "relaxed_in": "r²SCAN", "starting_structure": "a guess, made by putting other elements into a known structure and scaling its cell"}, "ground_state": {"method": "r²SCAN", "program": "dft", "energy_above_hull_meV_per_atom": 11, "magnetic_order": "none"}, "notes_on_the_results": {"notes": ["The plasma frequency is 3.34 eV in the ab plane and 3.48 along c, with a root mean square of 3.39. On their own k-mesh, these sums have 0.93 states per eV and atom at the Fermi level.", "The resistivity times λ is 14.8 × 10⁻¹⁶ Ω m² in the ab plane and 13.9 along c, with a harmonic mean of 14.5."]}, "run_times": {"this_property": ["r²SCAN single point with band energies, 2 runs (8 atoms, 294 k-points): 15 s (bands at 56 k-points) and 16 s (bands at 126 k-points) on 4 vCPUs (AMD EPYC).", "r²SCAN single point with band energies, 5 runs (8 atoms, 294 k-points): from 9 s (bands at 312 k-points) to 15 s (bands at 792 k-points) on 16 vCPUs (AMD EPYC), summing to 58 s.", "BoltzTraP2, band interpolation and Boltzmann transport, 4 runs (8 atoms, 9 bands): from 3 s (56 irreducible k-points) to 9 s (792 irreducible k-points) on 4 vCPUs (AMD EPYC), summing to 19 s.", "Together these used 19 vCPU-minutes."]}}